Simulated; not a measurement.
{"material": "amorphous Ge₃₂Si₂₀Sb₅Te₃₁S₁₂", "family": "chalcogenide glasses", "design": {"Ge": 32, "As": 0, "Sb": 5, "Si": 20, "Ga": 0, "chalcogens": {"Te": 72, "S": 28}}, "nominal_atomic_percent": {"Ge": 32, "Si": 20, "Sb": 5, "Te": 30.96, "S": 12.04}, "method": "One small cell of this glass, which a learned potential quenched from the melt. r²SCAN-D3 in the DFT code relaxed the atoms without spin, in a cell whose volume the potential had set, and HSE06 was run on the result. A gap lies between a cell's highest filled and lowest empty levels at Γ. The gap without tail states leaves about four orbitals per hundred atoms out of each band. The formation energy is from the elements' crystals, with no correction. The quench is many orders of magnitude faster than any real melt's, and the glass has no hydrogen or pores, so a deposited film may be denser or lighter. This composition may crystallise or unmix when it is really melted. In tests r²SCAN-D3 lowered the potential's resting cells by 20 to 75 meV/atom, so the potential's structures are approximate.", "check_against_measurements": "None of these values has been checked against measurements.", "atoms_in_the_cell": {"Ge": 26, "S": 10, "Sb": 4, "Si": 16, "Te": 25}, "shows_crystalline_order": false, "formation_energy_ev_per_atom": -0.02, "r2scan_gap_ev": 0.508, "r2scan_gap_without_tail_states_ev": 1.28, "hse06_gap_ev": 0.815, "hse06_gap_without_tail_states_ev": 1.642, "relaxation": {"converged": true, "steps": 13, "energy_change_ev": -1.787, "largest_force_left_ev_per_angstrom": 0.051}, "structure_from_the_learned_potential": {"cubic_cell_side_angstrom": 13.384, "positions_angstrom": {"Ge": [[4.865, 9.337, 4.46], [5.128, 9.75, 2.033], [0.417, 3.04, 0.977], [10.405, 4.812, 2.763], [4.726, 12.813, 9.242], [10.371, 3.559, 12.416], [4.165, 3.204, 13.244], [3.77, 10.259, 6.491], [2.885, 12.857, 10.874], [13.376, 11.897, 8.798], [11.826, 4.491, 0.824], [8.015, 3.077, 12.865], [11.922, 13.107, 10.703], [5.911, 13.278, 0.419], [6.338, 1.12, 10.034], [6.018, 4.28, 12.052], [3.682, 2.121, 5.257], [5.703, 7.602, 0.804], [12.611, 0.777, 1.312], [4.201, 11.936, 12.703], [10.021, 9.645, 0.739], [2.557, 4.569, 1.232], [11.642, 2.241, 10.717], [8.56, 11.761, 9.102], [9.925, 11.12, 6.803], [2.973, 2.024, 11.343]], "S": [[9.313, 6.744, 7.949], [5.654, 3.416, 4.787], [10.14, 5.619, 11.241], [7.473, 7.34, 10.742], [7.925, 0.852, 4.059], [7.316, 4.188, 8.568], [4.999, 0.207, 5.665], [11.997, 8.22, 1.649], [10.285, 1.079, 1.278], [13.145, 13.063, 3.272]], "Sb": [[1.32, 8.327, 4.13], [1.698, 8.647, 6.996], [10.93, 7.202, 3.815], [4.71, 5.721, 2.527]], "Si": [[11.75, 7.126, 11.591], [11.258, 12.872, 4.192], [12.71, 6.668, 0.309], [9.953, 1.184, 3.372], [5.255, 7.176, 8.312], [5.777, 3.411, 9.854], [7.432, 0.807, 12.179], [7.386, 6.289, 8.853], [6.592, 2.344, 3.248], [6.245, 10.945, 9.363], [10.777, 5.626, 9.098], [5.769, 6.648, 11.888], [3.748, 12.584, 7.04], [4.99, 1.725, 1.602], [3.695, 7.249, 4.351], [5.633, 9.38, 7.718]], "Te": [[3.773, 7.045, 10.39], [8.33, 7.533, 1.196], [1.8, 10.497, 10.11], [2.847, 1.168, 2.761], [13.352, 12.475, 12.825], [8.145, 0.799, 8.232], [11.044, 3.102, 4.575], [7.053, 11.497, 1.94], [11.341, 3.315, 8.331], [13.033, 6.715, 9.479], [0.603, 3.163, 11.649], [3.461, 3.18, 8.976], [3.682, 6.035, 6.621], [1.359, 0.024, 7.037], [10.103, 10.694, 4.037], [13.345, 5.947, 4.596], [7.885, 4.143, 1.982], [7.141, 8.951, 5.721], [2.875, 10.692, 1.162], [1.823, 6.803, 0.026], [9.305, 12.486, 11.711], [12.208, 9.912, 7.487], [10.77, 9.396, 11.5], [11.186, 0.124, 6.633], [5.918, 10.186, 11.739]]}}, "structure_relaxed_by_dft": {"cubic_cell_side_angstrom": 13.384, "positions_angstrom": {"Ge": [[4.788, 9.245, 4.479], [4.923, 9.708, 2.034], [0.454, 3.119, 0.886], [10.383, 4.732, 2.734], [4.887, 12.739, 9.254], [10.423, 3.605, 12.313], [4.129, 3.064, 13.17], [3.7, 10.323, 6.486], [3.095, 12.757, 10.87], [0.067, 12.366, 8.579], [11.814, 4.481, 0.789], [7.989, 3.043, 12.775], [11.643, 12.865, 10.671], [5.747, 13.235, 0.663], [6.483, 1.026, 10.093], [5.94, 4.254, 12.015], [4.405, 2.245, 5.704], [5.538, 7.527, 0.881], [12.848, 0.81, 1.248], [4.187, 11.853, 12.805], [9.731, 9.986, 0.582], [2.543, 4.596, 1.054], [11.658, 2.119, 10.721], [8.752, 11.46, 9.286], [10.083, 11.013, 6.617], [2.893, 1.85, 11.257]], "S": [[9.241, 6.789, 8.053], [6.367, 3.364, 4.958], [10.057, 5.671, 11.257], [7.381, 7.251, 10.839], [8.045, 0.691, 3.409], [7.339, 4.13, 8.652], [5.346, 0.094, 5.7], [11.737, 8.216, 1.54], [10.611, 1.315, 1.124], [13.337, 13.272, 3.244]], "Sb": [[1.256, 8.342, 4.159], [1.601, 8.745, 6.986], [10.686, 7.253, 3.614], [4.585, 5.511, 2.602]], "Si": [[11.699, 7.207, 11.566], [11.395, 12.894, 4.045], [12.581, 6.68, 0.273], [10.088, 1.218, 3.202], [5.206, 7.164, 8.242], [5.773, 3.279, 9.863], [7.293, 0.702, 12.376], [7.285, 6.249, 8.918], [6.788, 2.428, 3.155], [6.324, 10.839, 9.479], [10.698, 5.603, 9.157], [5.608, 6.623, 11.91], [3.92, 12.685, 7.031], [4.912, 1.807, 1.767], [3.604, 7.167, 4.394], [5.55, 9.4, 7.739]], "Te": [[3.686, 6.736, 10.254], [8.192, 7.704, 1.158], [1.62, 10.784, 10.128], [3.001, 1.867, 3.323], [13.357, 12.509, 12.773], [8.444, 0.603, 8.512], [10.799, 3.129, 4.677], [6.847, 11.416, 2.142], [11.106, 3.262, 8.411], [12.977, 6.637, 9.491], [0.629, 3.236, 11.589], [3.498, 2.894, 8.883], [3.69, 5.907, 6.614], [1.626, 0.279, 6.768], [10.393, 10.634, 3.834], [13.098, 6.037, 4.528], [7.914, 4.252, 1.788], [7.092, 9.109, 5.714], [2.698, 10.802, 1.253], [1.693, 6.961, 0.131], [9.047, 12.31, 12.013], [12.429, 10.024, 7.697], [10.674, 9.423, 11.394], [11.218, 0.096, 6.468], [5.734, 9.999, 11.81]]}}, "run_times": ["a learned potential's quench at 0.5 K/ps in LAMMPS, 4 melts to a run, 4 runs (400 atoms): 4,825 to 5,017 s each on 4 vCPUs (Intel Xeon).", "a learned potential's quench of 6 small cells in LAMMPS (81 atoms): 251 s on 4 vCPUs (AMD EPYC).", "r²SCAN-D3 relaxation, 6 runs (78 to 81 atoms): 132 to 422 s each on 16 vCPUs (AMD EPYC, Intel Xeon).", "r²SCAN-D3 single point, 6 runs (78 to 81 atoms): 6 to 15 s each on 16 vCPUs (AMD EPYC, Intel Xeon).", "HSE06 single point, 6 runs (78 to 81 atoms): 20 to 51 s each on 16 vCPUs (AMD EPYC, Intel Xeon)."]}